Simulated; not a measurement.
{"material": "Pmmn Cu₃Sn(100) on P-3m1 HfS₂(0001)", "family": "metals on semiconductors and insulators", "design": {"substrate": "HfS2", "film": "Cu3Sn", "fit": 1}, "method": "One abrupt interface between two stoichiometric slabs in vacuum, at 0 K, with the film strained to the substrate. Indices are on the axes of each space group's standard setting. Each crystal was relaxed beforehand in r²SCAN+rVV10 in VASP. The learned potential PET-MAD ranked its faces and endings, and with D3 chose the arrangement, and but for magnetic metals and some other magnets set the film's thinning and inner displacements and each slab's far face, which DFT holds as they are. r²SCAN+rVV10 in our DFT code (PAW, 480 eV, dipole correction) relaxed up to 6 Å on each side of the interface, and the same atoms of each slab alone, for up to three pairs of endings. The values are those of the pair with the highest work of separation less the cost of its two cuts, which is the potential's less what the bare slabs gain in DFT. Band edges are those of the unstrained bulk crystals in HSE06, plus any spin–orbit shift from r²SCAN in VASP, lined up by the atoms' potentials in each slab's middle, and followed to the interface along any field there.", "check_against_measurements": {"summary": "The barriers were compared with published measurements on 249 pairs, whatever face was measured and with a pair's two barriers related by its measured gap, and were 0.45 eV off for electrons and 0.53 for holes (root mean square), with the largest misses on wide gaps. Their differences between two substrates under one metal beat predicting none, though for electrons only narrowly without the gaps of over 5 eV, but those between two metals on one substrate didn't: they were 0.44 eV off against 0.38, though 70% of those measured at 0.2 eV or more had the right sign. The works were compared with those of 62 pairs, mostly from liquid drops on ceramics or glass and then raised by 28% (the median by which the solid metals' calculated surface energies exceed their liquids' measured surface tensions), and were 0.76 J/m² too high on average, most of all on nitrides, SiC and diamond, and their differences were worse than predicting none (1.04 against 0.54 J/m²). The dipole is unchecked. Where two metals' barriers were calculated to differ by 0.65 eV or more, the measured difference was typically a third of that, so a ranking of metals is the calculation's, and may not hold in real contacts. The 25 electron barriers that were calculated at 0.6 eV or less, with 1.5 eV or more for holes, were 0.5 eV too low on average. About a fifth of the library was added after this comparison: most of its magnets, ordered alloys and semimetals, every crystal of over 24 atoms, and those with Pr, Nd or a noble gas. Eleven electron barriers with those metals, seven of them Cr's, were then 0.77 eV off, or 0.43 without Cr on BN, which was 2.2 eV too low. Three more were stopped unfinished.", "properties": {"electron barrier": {"bar": "missed, with an error in a change of substrate of 0.63 eV, against a bar of 0.40 and 1.31 for predicting no change", "least_change_taken_as_resolved": "0.65 eV"}, "hole barrier": {"bar": "missed, with an error in a change of substrate of 0.80 eV, against a bar of 0.40 and 1.71 for predicting no change", "least_change_taken_as_resolved": "0.8 eV"}}, "failed": {"a barrier's change between two metals on one substrate": "an error of 0.44 eV, against a bar of 0.40 and 0.38 for predicting no change", "work of separation": "an error in a change of 1.04 J/m², against a bar of 0.45 and 0.54 for predicting no change"}}, "known_limit": "Against measurements of liquid metals on crystals with a gap, this method's works of separation did worse than predicting no change. They are those of ideal, clean faces, and can be many times the measured ones, above all on diamond, SiC and nitrides.", "warnings": ["Nothing tests how far the two crystals would react in time, or whether this interface could be grown. Other faces, endings or oxygen contents can give very different values."], "caution": "Some of these results are doubtful; see the notes after them.", "substrate": {"formula": "HfS2", "space_group": "P-3m1", "lattice_lengths_A": [3.63, 3.63, 5.885], "face": "(0001)", "cells_in_the_ending": 1, "outer_planes_before_relaxing": "S, Hf at 1.4 Å, S at 2.9 Å", "on_the_relaxed_bare_face": "each element's outermost atom lies at a depth of 0.0 Å for S and 1.4 Å for Hf", "hse06_gap_eV": 1.85, "r2scan_rvv10_gap_without_spin_orbit_coupling_eV": 1.33, "spin_orbit_coupling_included": true, "bare_ionisation_energy_eV": 6.81, "bare_electron_affinity_eV": 4.96}, "film": {"formula": "Cu3Sn", "space_group": "Pmmn", "lattice_lengths_A": [4.282, 5.459, 4.757], "face": "(100)", "cells_in_the_ending": 1, "outer_planes_before_relaxing": "Cu₃Sn, Cu₃Sn at 2.1 Å", "on_the_relaxed_bare_face": "each element's outermost atom lies at a depth of 0.0 Å for Sn and 0.3 Å for Cu", "note": "The lattice lengths are the unstrained crystal's, and the bare levels the strained film's.", "bare_work_function_eV": 4.7}, "fit": "4 cells of Cu₃Sn(100) on 9 of HfS₂(0001), with [01-2] along [11-20], in 102.7 Å² and 204 atoms; the film is strained by −0.3% and −0.9% in the plane and +0.8% along its normal", "values": {"electron_barrier_eV": 0.26, "hole_barrier_eV": 1.58, "work_of_separation_J_per_m2": 0.37, "shortest_distance_across_A": 2.62, "interface_dipole_eV": -0.52}, "standard_errors": {"electron_barrier_eV": 0.2, "hole_barrier_eV": 0.2, "interface_dipole_eV": 0.2}, "definitions": {"electron_barrier_eV": "The substrate's conduction edge less the Fermi level.", "hole_barrier_eV": "The Fermi level less the substrate's valence edge.", "work_of_separation_J_per_m2": "The energy to part the interface into two relaxed slabs, with the film still strained.", "shortest_distance_across_A": "The shortest distance between an atom of the substrate and one of the film.", "interface_dipole_eV": "How far joining raises the film's levels against the substrate's, from where a common vacuum level puts them.", "standard_errors": "Rough allowances for tied endings, a field in a slab, charge in r²SCAN's bands or a semimetal's gap on the k-mesh. They aren't statistical, and leave out the method's own error."}, "search": ["the learned potential PET-MAD, with D3's dispersion, relaxed 32 placings, and has a work of separation of 0.60 J/m² for this one", "HfS₂ ends, before relaxing and in one cell of its face, in S, Hf at 1.4 Å, S at 2.9 Å", "Cu₃Sn ends, before relaxing and in one cell of its face, in Cu₃Sn, Cu₃Sn at 2.1 Å"], "other_endings": [], "bonding": "shortest distance across 2.62 Å (Cu–S, the film's atom first); contacts within 1.17 times their covalent radii and 0.7 Å of both atoms' shortest: Cu–S 2.9 per nm² at 2.62–2.65 Å", "structure": {"cell_A": [[10.889, 0.0, 0.0], [-5.445, 9.431, 0.0], [0.0, 0.0, 48.0]], "symbols": "S Hf S S Hf S S Hf S S Hf S S Hf S S Hf S S Hf S S Hf S S Hf S S Hf S S Hf S S Hf S S Hf S S Hf S S Hf S S Hf S S Hf S S Hf S S Hf S S Hf S S Hf S S Hf S S Hf S S Hf S S Hf S S Hf S S Hf S S Hf S S Hf S S Hf S S Hf S S Hf S S Hf S S Hf S S Hf S S Hf S Cu Cu Cu Sn Cu Cu Cu Sn Cu Cu Cu Sn Cu Cu Cu Sn Cu Cu Cu Sn Cu Cu Cu Sn Cu Cu Cu Sn Cu Cu Cu Sn Cu Cu Cu Sn Cu Cu Cu Sn Cu Cu Cu Sn Cu Cu Cu Sn Cu Cu Cu Sn Cu Cu Cu Sn Cu Cu Cu Sn Cu Cu Cu Sn Cu Cu Cu Sn Cu Cu Cu Sn Cu Cu Cu Sn Cu Cu Cu Sn Cu Cu Cu Sn Cu Cu Cu Sn Cu Cu Cu Sn Cu Cu Cu Sn", "substrate_atoms": 108, "positions_from_the_learned_potential_A": [[1.81, 1.04, 6.89], [5.44, 9.42, 8.32], [-0.0, 2.09, 9.76], [1.81, 1.05, 12.77], [0.0, 0.0, 14.2], [-0.0, 2.1, 15.64], [1.81, 1.05, 18.65], [0.0, 0.0, 20.09], [-0.0, 2.1, 21.52], [1.83, 1.05, 24.45], [0.01, 0.02, 25.86], [0.01, 2.11, 27.39], [-0.0, 4.18, 6.89], [9.07, 3.13, 8.32], [-1.82, 5.23, 9.76], [-0.0, 4.19, 12.77], [-1.81, 3.14, 14.2], [-1.81, 5.24, 15.64], [-0.0, 4.19, 18.65], [-1.81, 3.14, 20.09], [-1.81, 5.24, 21.52], [-0.0, 4.22, 24.48], [-1.79, 3.15, 25.89], [-1.83, 5.24, 27.39], [-1.82, 7.33, 6.89], [7.25, 6.27, 8.32], [-3.63, 8.38, 9.76], [-1.81, 7.33, 12.77], [-3.63, 6.29, 14.2], [-3.63, 8.38, 15.64], [-1.81, 7.33, 18.65], [-3.63, 6.29, 20.09], [-3.63, 8.38, 21.52], [-1.77, 7.33, 24.47], [-3.62, 6.29, 25.84], [-3.62, 8.39, 27.29], [5.44, 1.04, 6.89], [-1.82, 9.42, 8.32], [3.63, 2.09, 9.76], [5.44, 1.05, 12.77], [3.63, 0.0, 14.2], [3.63, 2.1, 15.64], [5.44, 1.05, 18.65], [3.63, 0.0, 20.09], [3.63, 2.1, 21.52], [5.48, 1.04, 24.47], [3.65, 0.0, 25.87], [3.64, 2.11, 27.29], [3.63, 4.18, 6.89], [1.81, 3.13, 8.32], [1.81, 5.23, 9.76], [3.63, 4.19, 12.77], [1.81, 3.14, 14.2], [1.81, 5.24, 15.64], [3.63, 4.19, 18.65], [1.81, 3.14, 20.09], [1.81, 5.24, 21.52], [3.65, 4.2, 24.44], [1.82, 3.15, 25.85], [1.86, 5.24, 27.32], [1.81, 7.33, 6.89], [-0.01, 6.27, 8.32], [-0.0, 8.38, 9.76], [1.81, 7.33, 12.77], [-0.0, 6.29, 14.2], [-0.0, 8.38, 15.64], [1.81, 7.33, 18.65], [-0.0, 6.29, 20.09], [-0.0, 8.38, 21.52], [1.81, 7.35, 24.49], [0.02, 6.31, 25.92], [0.0, 8.4, 27.44], [9.07, 1.04, 6.89], [1.81, 9.42, 8.32], [7.26, 2.09, 9.76], [9.07, 1.05, 12.77], [7.26, 0.0, 14.2], [7.26, 2.1, 15.64], [9.07, 1.05, 18.65], [7.26, 0.0, 20.09], [7.26, 2.1, 21.52], [9.06, 1.06, 24.48], [7.27, 0.0, 25.93], [7.27, 2.14, 27.39], [7.26, 4.18, 6.89], [5.44, 3.13, 8.32], [5.44, 5.23, 9.76], [7.26, 4.19, 12.77], [5.44, 3.14, 14.2], [5.44, 5.24, 15.64], [7.26, 4.19, 18.65], [5.44, 3.14, 20.09], [5.44, 5.24, 21.52], [7.29, 4.19, 24.45], [5.46, 3.15, 25.85], [5.48, 5.24, 27.37], [5.44, 7.33, 6.89], [3.62, 6.27, 8.32], [3.63, 8.38, 9.76], [5.44, 7.33, 12.77], [3.63, 6.29, 14.2], [3.63, 8.38, 15.64], [5.44, 7.33, 18.65], [3.63, 6.29, 20.09], [3.63, 8.38, 21.52], [5.46, 7.34, 24.44], [3.65, 6.29, 25.86], [3.67, 8.37, 27.32], [-2.04, 6.48, 40.77], [-0.84, 4.17, 40.78], [8.73, 1.88, 40.78], [7.36, 4.2, 41.11], [-0.85, 2.65, 38.7], [-2.17, 4.91, 38.71], [7.42, 2.66, 38.71], [0.58, 4.97, 38.7], [-2.02, 6.47, 36.58], [-0.84, 4.2, 36.57], [8.7, 1.87, 36.56], [7.35, 4.2, 36.53], [-0.95, 2.7, 34.42], [-2.16, 4.93, 34.35], [7.41, 2.64, 34.35], [0.58, 4.94, 34.44], [-2.07, 6.45, 32.26], [-0.86, 4.2, 32.24], [8.7, 1.88, 32.24], [7.35, 4.2, 31.99], [-0.78, 2.6, 30.03], [-2.07, 4.96, 29.86], [7.42, 2.54, 29.87], [0.62, 4.95, 30.06], [4.77, 8.84, 40.77], [5.97, 6.53, 40.78], [4.65, 4.24, 40.78], [3.28, 6.55, 41.11], [5.96, 5.01, 38.7], [4.63, 7.27, 38.71], [3.33, 5.02, 38.71], [-3.51, 7.33, 38.7], [4.78, 8.82, 36.58], [5.96, 6.55, 36.57], [4.62, 4.22, 36.56], [3.26, 6.56, 36.53], [5.93, 5.02, 34.38], [4.72, 7.31, 34.43], [3.34, 4.92, 34.43], [-3.48, 7.29, 34.45], [4.74, 8.83, 32.33], [6.02, 6.53, 32.28], [4.67, 4.19, 32.29], [3.27, 6.55, 32.32], [5.85, 5.06, 29.81], [4.7, 7.32, 30.24], [3.32, 4.93, 30.24], [-3.49, 7.32, 30.02], [2.05, 4.12, 40.77], [3.25, 1.81, 40.78], [-3.52, 8.95, 40.78], [0.55, 1.84, 41.11], [3.23, 0.29, 38.7], [1.91, 2.56, 38.71], [0.61, 0.3, 38.71], [4.66, 2.61, 38.7], [2.06, 4.11, 36.58], [3.24, 1.84, 36.57], [-3.55, 8.94, 36.56], [0.54, 1.84, 36.53], [3.16, 0.33, 34.41], [1.99, 2.61, 34.43], [0.6, 0.2, 34.43], [4.7, 2.6, 34.45], [2.03, 4.14, 32.33], [3.3, 1.88, 32.32], [-3.55, 8.86, 32.32], [0.53, 1.85, 32.32], [3.18, 0.32, 30.3], [1.96, 2.59, 30.26], [0.6, 0.23, 30.26], [4.67, 2.59, 30.03], [6.13, 1.76, 40.77], [1.89, 8.88, 40.78], [0.56, 6.59, 40.78], [-0.81, 8.91, 41.11], [1.87, 7.36, 38.7], [6.0, 0.2, 38.71], [-0.75, 7.37, 38.71], [8.74, 0.25, 38.7], [6.14, 1.75, 36.58], [1.88, 8.91, 36.57], [0.54, 6.58, 36.56], [-0.82, 8.92, 36.53], [1.78, 7.42, 34.41], [6.08, 0.28, 34.42], [-0.78, 7.26, 34.43], [8.77, 0.26, 34.44], [6.14, 1.79, 32.26], [1.93, 8.96, 32.31], [0.51, 6.51, 32.31], [-0.79, 8.9, 32.32], [1.82, 7.38, 30.28], [6.03, 0.22, 30.17], [-0.76, 7.33, 30.16], [8.77, 0.22, 30.07]], "relaxed_positions_A": [[1.81, 1.04, 6.89], [5.44, 9.42, 8.32], [-0.0, 2.09, 9.76], [1.81, 1.05, 12.77], [0.0, 0.0, 14.2], [0.0, 2.1, 15.64], [1.81, 1.05, 18.65], [0.0, 0.0, 20.09], [0.0, 2.1, 21.52], [1.83, 1.04, 24.39], [-0.0, 0.01, 25.81], [0.01, 2.09, 27.31], [-0.0, 4.18, 6.89], [9.07, 3.13, 8.32], [-1.82, 5.23, 9.76], [0.0, 4.19, 12.77], [-1.81, 3.14, 14.2], [-1.81, 5.24, 15.64], [0.0, 4.19, 18.65], [-1.81, 3.14, 20.09], [-1.81, 5.24, 21.52], [-0.01, 4.21, 24.42], [-1.81, 3.15, 25.85], [-1.84, 5.22, 27.34], [-1.82, 7.33, 6.89], [7.25, 6.27, 8.32], [-3.63, 8.38, 9.76], [-1.81, 7.33, 12.77], [-3.63, 6.29, 14.2], [-3.63, 8.38, 15.64], [-1.81, 7.33, 18.65], [-3.63, 6.29, 20.09], [-3.63, 8.38, 21.52], [-1.79, 7.32, 24.42], [-3.63, 6.28, 25.82], [-3.63, 8.39, 27.25], [5.44, 1.04, 6.89], [-1.82, 9.42, 8.32], [3.63, 2.09, 9.76], [5.44, 1.05, 12.77], [3.63, 0.0, 14.2], [3.63, 2.1, 15.64], [5.44, 1.05, 18.65], [3.63, 0.0, 20.09], [3.63, 2.1, 21.52], [5.48, 1.04, 24.42], [3.64, -0.0, 25.83], [3.63, 2.1, 27.25], [3.63, 4.18, 6.89], [1.81, 3.13, 8.32], [1.81, 5.23, 9.76], [3.63, 4.19, 12.77], [1.81, 3.14, 14.2], [1.81, 5.24, 15.64], [3.63, 4.19, 18.65], [1.81, 3.14, 20.09], [1.81, 5.24, 21.52], [3.66, 4.2, 24.4], [1.81, 3.14, 25.81], [1.83, 5.22, 27.27], [1.81, 7.33, 6.89], [-0.01, 6.27, 8.32], [-0.0, 8.38, 9.76], [1.81, 7.33, 12.77], [0.0, 6.29, 14.2], [0.0, 8.38, 15.64], [1.81, 7.33, 18.65], [0.0, 6.29, 20.09], [0.0, 8.38, 21.52], [1.81, 7.34, 24.45], [-0.0, 6.29, 25.87], [-0.01, 8.39, 27.36], [9.07, 1.04, 6.89], [1.81, 9.42, 8.32], [7.26, 2.09, 9.76], [9.07, 1.05, 12.77], [7.26, 0.0, 14.2], [7.26, 2.1, 15.64], [9.07, 1.05, 18.65], [7.26, 0.0, 20.09], [7.26, 2.1, 21.52], [9.06, 1.05, 24.42], [7.26, 0.01, 25.88], [7.27, 2.14, 27.34], [7.26, 4.18, 6.89], [5.44, 3.13, 8.32], [5.44, 5.23, 9.76], [7.26, 4.19, 12.77], [5.44, 3.14, 14.2], [5.44, 5.24, 15.64], [7.26, 4.19, 18.65], [5.44, 3.14, 20.09], [5.44, 5.24, 21.52], [7.28, 4.18, 24.4], [5.45, 3.15, 25.82], [5.47, 5.23, 27.34], [5.44, 7.33, 6.89], [3.62, 6.27, 8.32], [3.63, 8.38, 9.76], [5.44, 7.33, 12.77], [3.63, 6.29, 14.2], [3.63, 8.38, 15.64], [5.44, 7.33, 18.65], [3.63, 6.29, 20.09], [3.63, 8.38, 21.52], [5.45, 7.32, 24.4], [3.64, 6.29, 25.84], [3.66, 8.38, 27.27], [-2.05, 6.48, 40.89], [-0.85, 4.17, 40.89], [8.72, 1.88, 40.89], [7.35, 4.2, 41.23], [-0.86, 2.65, 38.81], [-2.18, 4.92, 38.83], [7.41, 2.66, 38.83], [0.56, 4.97, 38.81], [-2.04, 6.47, 36.7], [-0.86, 4.2, 36.68], [8.69, 1.87, 36.68], [7.33, 4.2, 36.64], [-0.96, 2.71, 34.51], [-2.15, 4.93, 34.47], [7.41, 2.62, 34.47], [0.58, 4.94, 34.57], [-2.09, 6.47, 32.37], [-0.84, 4.22, 32.33], [8.68, 1.85, 32.33], [7.35, 4.2, 32.09], [-0.85, 2.64, 30.22], [-2.06, 4.98, 29.94], [7.41, 2.51, 29.96], [0.63, 4.95, 30.1], [4.75, 8.84, 40.89], [5.96, 6.53, 40.89], [4.63, 4.24, 40.89], [3.26, 6.56, 41.23], [5.94, 5.01, 38.81], [4.62, 7.27, 38.83], [3.32, 5.02, 38.83], [-3.52, 7.33, 38.81], [4.77, 8.83, 36.7], [5.95, 6.56, 36.68], [4.61, 4.23, 36.68], [3.25, 6.56, 36.64], [5.9, 5.03, 34.49], [4.71, 7.31, 34.53], [3.33, 4.92, 34.53], [-3.48, 7.28, 34.57], [4.72, 8.85, 32.43], [6.02, 6.54, 32.36], [4.65, 4.17, 32.36], [3.28, 6.55, 32.39], [5.85, 5.06, 29.96], [4.72, 7.34, 30.31], [3.31, 4.89, 30.32], [-3.47, 7.32, 30.06], [2.03, 4.12, 40.89], [3.24, 1.81, 40.89], [-3.53, 8.95, 40.89], [0.54, 1.84, 41.23], [3.22, 0.29, 38.81], [1.9, 2.56, 38.83], [0.6, 0.3, 38.83], [4.65, 2.61, 38.81], [2.05, 4.11, 36.7], [3.23, 1.84, 36.68], [-3.56, 8.94, 36.68], [0.53, 1.85, 36.64], [3.14, 0.34, 34.51], [1.99, 2.61, 34.53], [0.59, 0.2, 34.53], [4.7, 2.6, 34.57], [2.0, 4.15, 32.43], [3.31, 1.9, 32.41], [-3.58, 8.84, 32.41], [0.53, 1.84, 32.4], [3.15, 0.33, 30.4], [1.97, 2.61, 30.33], [0.58, 0.21, 30.33], [4.68, 2.57, 30.07], [6.12, 1.77, 40.89], [1.87, 8.89, 40.89], [0.55, 6.59, 40.89], [-0.82, 8.91, 41.23], [1.86, 7.37, 38.81], [5.98, 0.2, 38.83], [-0.76, 7.37, 38.83], [8.73, 0.26, 38.81], [6.13, 1.75, 36.7], [1.87, 8.91, 36.68], [0.52, 6.58, 36.68], [-0.83, 8.92, 36.64], [1.77, 7.42, 34.51], [6.07, 0.27, 34.53], [-0.78, 7.26, 34.53], [8.77, 0.25, 34.57], [6.1, 1.8, 32.37], [1.94, 8.98, 32.4], [0.5, 6.49, 32.4], [-0.8, 8.9, 32.39], [1.8, 7.39, 30.39], [6.05, 0.23, 30.27], [-0.76, 7.3, 30.26], [8.78, 0.2, 30.1]], "largest_force_eV_per_A": 0.044}, "notes_on_the_results": {"warnings": ["The Fermi level has reached r²SCAN's own conduction band, whose carriers hold it back, so the barriers are less sure. The edges are read just behind the relaxed atoms."]}, "run_times": ["structure search with the learned potential PET-MAD and D3 (204 atoms): 172 s on 16 vCPUs (Intel Xeon).", "r²SCAN+rVV10 potentials and edges of a bulk crystal in our DFT code (3 atoms): 5 s on 16 vCPUs (AMD EPYC).", "HSE06 band edges of a bulk crystal in our DFT code (3 atoms): 8 s on 16 vCPUs (AMD EPYC).", "r²SCAN+rVV10 relaxation of a slab in our DFT code, 3 runs (96 to 204 atoms): 42 to 996 s each on 16 vCPUs (AMD EPYC, Intel Xeon).", "r²SCAN+rVV10 single point of a slab in our DFT code (204 atoms): 734 s on 60 vCPUs (AMD EPYC).", "r²SCAN+rVV10 single point of a slab in our DFT code, 2 runs (96 to 108 atoms): 73 to 183 s each on 16 vCPUs (AMD EPYC)."]}